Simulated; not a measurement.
{"material": "Fm-3m ThGe(100) on Pnnm FeP₂(001)", "family": "metals on semiconductors and insulators", "design": {"substrate": "FeP2", "film": "ThGe", "fit": 1}, "method": "One abrupt interface between two stoichiometric slabs in vacuum, at 0 K, with the film strained to the substrate. Indices are on the axes of each space group's standard setting. Each crystal was relaxed beforehand in r²SCAN+rVV10 in VASP. The learned potential PET-MAD ranked its faces and endings, and with D3 chose the arrangement, and but for magnetic metals and some other magnets set the film's thinning and inner displacements and each slab's far face, which DFT holds as they are. r²SCAN+rVV10 in our DFT code (PAW, 480 eV, dipole correction) relaxed up to 6 Å on each side of the interface, and the same atoms of each slab alone, for up to three pairs of endings. The values are those of the pair with the highest work of separation less the cost of its two cuts, which is the potential's less what the bare slabs gain in DFT. Band edges are those of the unstrained bulk crystals in HSE06, plus any spin–orbit shift from r²SCAN in VASP, lined up by the atoms' potentials in each slab's middle, and followed to the interface along any field there.", "check_against_measurements": {"summary": "The barriers were compared with published measurements on 249 pairs, whatever face was measured and with a pair's two barriers related by its measured gap, and were 0.45 eV off for electrons and 0.53 for holes (root mean square), with the largest misses on wide gaps. Their differences between two substrates under one metal beat predicting none, though for electrons only narrowly without the gaps of over 5 eV, but those between two metals on one substrate didn't: they were 0.44 eV off against 0.38, though 70% of those measured at 0.2 eV or more had the right sign. The works were compared with those of 62 pairs, mostly from liquid drops on ceramics or glass and then raised by 28% (the median by which the solid metals' calculated surface energies exceed their liquids' measured surface tensions), and were 0.76 J/m² too high on average, most of all on nitrides, SiC and diamond, and their differences were worse than predicting none (1.04 against 0.54 J/m²). The dipole is unchecked. Where two metals' barriers were calculated to differ by 0.65 eV or more, the measured difference was typically a third of that, so a ranking of metals is the calculation's, and may not hold in real contacts. The 25 electron barriers that were calculated at 0.6 eV or less, with 1.5 eV or more for holes, were 0.5 eV too low on average. About a fifth of the library was added after this comparison: most of its magnets, ordered alloys and semimetals, every crystal of over 24 atoms, and those with Pr, Nd or a noble gas. Eleven electron barriers with those metals, seven of them Cr's, were then 0.77 eV off, or 0.43 without Cr on BN, which was 2.2 eV too low. Three more were stopped unfinished.", "properties": {"electron barrier": {"bar": "missed, with an error in a change of substrate of 0.63 eV, against a bar of 0.40 and 1.31 for predicting no change", "least_change_taken_as_resolved": "0.65 eV"}, "hole barrier": {"bar": "missed, with an error in a change of substrate of 0.80 eV, against a bar of 0.40 and 1.71 for predicting no change", "least_change_taken_as_resolved": "0.8 eV"}}, "failed": {"a barrier's change between two metals on one substrate": "an error of 0.44 eV, against a bar of 0.40 and 0.38 for predicting no change", "work of separation": "an error in a change of 1.04 J/m², against a bar of 0.45 and 0.54 for predicting no change"}}, "known_limit": "Against measurements of liquid metals on crystals with a gap, this method's works of separation did worse than predicting no change. They are those of ideal, clean faces, and can be many times the measured ones, above all on diamond, SiC and nitrides.", "warnings": ["Nothing tests how far the two crystals would react in time, or whether this interface could be grown. Other faces, endings or oxygen contents can give very different values."], "caution": "Some of these results are doubtful; see the notes after them.", "substrate": {"formula": "FeP2", "space_group": "Pnnm", "lattice_lengths_A": [4.918, 5.621, 2.711], "face": "(001)", "cells_in_the_ending": 1, "outer_planes_before_relaxing": "FeP₂, FeP₂ at 1.4 Å, FeP₂ at 2.7 Å", "on_the_relaxed_bare_face": "each element's outermost atom lies at a depth of 0.0 Å for P and 0.0 Å for Fe", "hse06_gap_eV": 1.61, "r2scan_rvv10_gap_without_spin_orbit_coupling_eV": 0.68, "spin_orbit_coupling_included": false, "bare_ionisation_energy_eV": 5.75, "bare_electron_affinity_eV": 4.14}, "film": {"formula": "ThGe", "space_group": "Fm-3m", "lattice_lengths_A": [6.074, 6.074, 6.074], "face": "(100)", "cells_in_the_ending": 1, "outer_planes_before_relaxing": "ThGe, ThGe at 3.0 Å", "on_the_relaxed_bare_face": "each element's outermost atom lies at a depth of 0.0 Å for Ge and 0.1 Å for Th", "note": "The lattice lengths are the unstrained crystal's, and the bare levels the strained film's.", "bare_work_function_eV": 3.87}, "fit": "6 cells of ThGe(100) on 4 of FeP₂(001), with [03-1] along [100], in 110.6 Å² and 252 atoms; the film is strained by +5.0% and −4.8% in the plane and +0.5% along its normal", "values": {"electron_barrier_eV": 0.82, "hole_barrier_eV": 0.79, "work_of_separation_J_per_m2": 2.54, "shortest_distance_across_A": 2.38, "interface_dipole_eV": -1.09}, "standard_errors": {}, "definitions": {"electron_barrier_eV": "The substrate's conduction edge less the Fermi level.", "hole_barrier_eV": "The Fermi level less the substrate's valence edge.", "work_of_separation_J_per_m2": "The energy to part the interface into two relaxed slabs, with the film still strained.", "shortest_distance_across_A": "The shortest distance between an atom of the substrate and one of the film.", "interface_dipole_eV": "How far joining raises the film's levels against the substrate's, from where a common vacuum level puts them."}, "search": ["the learned potential PET-MAD, with D3's dispersion, relaxed 32 placings, and has a work of separation of 2.63 J/m² for this one", "FeP₂ ends, before relaxing and in one cell of its face, in FeP₂, FeP₂ at 1.4 Å, FeP₂ at 2.7 Å", "ThGe ends, before relaxing and in one cell of its face, in ThGe, ThGe at 3.0 Å"], "other_endings": [], "bonding": "shortest distance across 2.38 Å (Ge–P, the film's atom first); contacts within 1.17 times their covalent radii and 0.7 Å of both atoms' shortest: Ge–P 5.4 per nm² at 2.38–2.58 Å, Ge–Fe 3.6 per nm² at 2.40–2.58 Å, Th–Fe 5.4 per nm² at 2.68–3.44 Å, Th–P 9.0 per nm² at 2.75–3.16 Å", "structure": {"cell_A": [[-9.836, 0.0, 0.0], [-4.918, -11.242, 0.0], [0.0, 0.0, 46.08]], "symbols": "Fe P P Fe P P Fe P P Fe P P Fe P P Fe P P Fe P P Fe P P Fe P P Fe P P Fe P P Fe P P Fe P P Fe P P Fe P P Fe P P Fe P P Fe P P Fe P P Fe P P Fe P P Fe P P Fe P P Fe P P Fe P P Fe P P Fe P P Fe P P Fe P P Fe P P Fe P P Fe P P Fe P P Fe P P Fe P P Fe P P Fe P P Fe P P Fe P P Fe P P Fe P P Fe P P Fe P P Fe P P Fe P P Fe P P Fe P P Fe P P Fe P P Fe P P Fe P P Fe P P Fe P P Fe P P Fe P P Fe P P Fe P P Fe P P Fe P P Fe P P Fe P P Fe P P Fe P P Fe P P Fe P P Fe P P Fe P P Fe P P Th Ge Th Ge Th Ge Th Ge Th Ge Th Ge Th Ge Th Ge Th Ge Th Ge Th Ge Th Ge Th Ge Th Ge Th Ge Th Ge Th Ge Th Ge Th Ge Th Ge Th Ge Th Ge Th Ge Th Ge", "substrate_atoms": 204, "positions_from_the_learned_potential_A": [[-9.83, -5.62, 6.66], [-5.71, -2.02, 6.64], [-9.04, -3.6, 6.65], [-7.38, -2.81, 7.87], [-8.21, -0.74, 7.84], [-6.53, -4.88, 7.84], [-9.83, -5.62, 9.27], [-5.76, -2.07, 9.25], [-9.0, -3.55, 9.25], [-7.38, -2.81, 10.59], [-8.22, -0.73, 10.59], [-6.54, -4.89, 10.59], [-9.84, -5.62, 11.93], [-5.76, -2.08, 11.93], [-9.0, -3.55, 11.93], [-7.38, -2.81, 13.29], [-8.22, -0.73, 13.29], [-6.54, -4.89, 13.29], [-9.84, -5.62, 14.64], [-5.76, -2.08, 14.64], [-9.0, -3.55, 14.64], [-7.38, -2.81, 16.0], [-8.22, -0.73, 16.0], [-6.54, -4.89, 16.0], [-9.84, -5.62, 17.35], [-5.76, -2.08, 17.35], [-9.0, -3.55, 17.35], [-7.38, -2.81, 18.71], [-8.22, -0.73, 18.71], [-6.54, -4.89, 18.71], [-9.84, -5.62, 20.06], [-5.76, -2.08, 20.06], [-9.0, -3.55, 20.06], [-7.38, -2.81, 21.42], [-8.22, -0.73, 21.42], [-6.54, -4.89, 21.42], [-9.84, -5.62, 22.77], [-5.76, -2.08, 22.77], [-9.0, -3.55, 22.77], [-7.38, -2.81, 24.11], [-8.21, -0.73, 24.13], [-6.55, -4.89, 24.13], [-9.86, -5.62, 25.45], [-5.76, -2.07, 25.41], [-9.01, -3.55, 25.46], [-7.43, -2.8, 26.79], [-8.18, -0.72, 26.89], [-6.6, -4.89, 26.85], [-9.9, -5.64, 28.12], [-5.65, -2.03, 27.82], [-9.01, -3.56, 28.16], [-4.92, -5.62, 6.66], [-10.63, -2.02, 6.64], [-4.12, -3.6, 6.65], [-2.46, -2.81, 7.87], [-3.29, -0.74, 7.84], [-11.45, -4.88, 7.84], [-4.92, -5.62, 9.27], [-10.67, -2.07, 9.25], [-4.08, -3.55, 9.25], [-2.46, -2.81, 10.59], [-3.3, -0.73, 10.59], [-11.45, -4.89, 10.59], [-4.92, -5.62, 11.93], [-10.68, -2.08, 11.93], [-4.08, -3.55, 11.93], [-2.46, -2.81, 13.29], [-3.3, -0.73, 13.29], [-11.46, -4.89, 13.29], [-4.92, -5.62, 14.64], [-10.68, -2.08, 14.64], [-4.08, -3.55, 14.64], [-2.46, -2.81, 16.0], [-3.3, -0.73, 16.0], [-11.46, -4.89, 16.0], [-4.92, -5.62, 17.35], [-10.68, -2.08, 17.35], [-4.08, -3.55, 17.35], [-2.46, -2.81, 18.71], [-3.3, -0.73, 18.71], [-11.46, -4.89, 18.71], [-4.92, -5.62, 20.06], [-10.68, -2.08, 20.06], [-4.08, -3.55, 20.06], [-2.46, -2.81, 21.42], [-3.3, -0.73, 21.42], [-11.46, -4.89, 21.42], [-4.92, -5.62, 22.77], [-10.68, -2.08, 22.77], [-4.08, -3.55, 22.77], [-2.46, -2.81, 24.1], [-3.29, -0.73, 24.13], [-11.46, -4.89, 24.13], [-4.93, -5.63, 25.45], [-10.66, -2.07, 25.46], [-4.08, -3.55, 25.41], [-2.41, -2.83, 26.79], [-3.23, -0.74, 26.85], [-11.5, -4.91, 26.89], [-5.02, -5.59, 28.13], [-10.67, -2.07, 28.17], [-4.2, -3.59, 27.83], [-9.83, -11.24, 6.66], [-5.71, -7.64, 6.64], [-9.04, -9.22, 6.65], [-7.38, -8.43, 7.87], [-8.21, -6.36, 7.84], [-6.53, -10.5, 7.84], [-9.83, -11.24, 9.27], [-5.76, -7.69, 9.25], [-9.0, -9.17, 9.25], [-7.38, -8.43, 10.59], [-8.22, -6.35, 10.59], [-6.54, -10.51, 10.59], [-4.92, 0.0, 11.93], [-5.76, -7.7, 11.93], [-9.0, -9.17, 11.93], [-7.38, -8.43, 13.29], [-8.22, -6.36, 13.29], [-6.54, -10.51, 13.29], [-4.92, 0.0, 14.64], [-5.76, -7.7, 14.64], [-9.0, -9.17, 14.64], [-7.38, -8.43, 16.0], [-8.22, -6.36, 16.0], [-6.54, -10.51, 16.0], [-4.92, 0.0, 17.35], [-5.76, -7.7, 17.35], [-9.0, -9.17, 17.35], [-7.38, -8.43, 18.71], [-8.22, -6.36, 18.71], [-6.54, -10.51, 18.71], [-4.92, 0.0, 20.06], [-5.76, -7.7, 20.06], [-9.0, -9.17, 20.06], [-7.38, -8.43, 21.42], [-8.22, -6.36, 21.42], [-6.54, -10.51, 21.42], [-4.92, 0.0, 22.77], [-5.76, -7.7, 22.77], [-9.0, -9.17, 22.77], [-7.38, -8.43, 24.09], [-8.23, -6.35, 24.13], [-6.52, -10.51, 24.13], [-9.82, -11.24, 25.45], [-5.75, -7.7, 25.43], [-9.0, -9.17, 25.43], [-7.38, -8.43, 26.72], [-8.26, -6.36, 26.89], [-6.5, -10.51, 26.89], [-4.82, -0.04, 28.13], [-5.96, -7.65, 28.16], [-8.8, -9.22, 28.16], [-14.75, -11.24, 6.66], [-10.63, -7.64, 6.64], [-4.12, -9.22, 6.65], [-12.29, -8.43, 7.87], [-3.29, -6.36, 7.84], [-11.45, -10.5, 7.84], [-14.75, -11.24, 9.27], [-10.67, -7.69, 9.25], [-4.08, -9.17, 9.25], [-12.3, -8.43, 10.59], [-3.3, -6.35, 10.59], [-11.45, -10.51, 10.59], [0.0, 0.0, 11.93], [-10.68, -7.7, 11.93], [-4.08, -9.17, 11.93], [-12.3, -8.43, 13.29], [-3.3, -6.36, 13.29], [-11.46, -10.51, 13.29], [0.0, 0.0, 14.64], [-10.68, -7.7, 14.64], [-4.08, -9.17, 14.64], [-12.3, -8.43, 16.0], [-3.3, -6.36, 16.0], [-11.46, -10.51, 16.0], [0.0, 0.0, 17.35], [-10.68, -7.7, 17.35], [-4.08, -9.17, 17.35], [-12.3, -8.43, 18.71], [-3.3, -6.36, 18.71], [-11.46, -10.51, 18.71], [0.0, 0.0, 20.06], [-10.68, -7.7, 20.06], [-4.08, -9.17, 20.06], [-12.3, -8.43, 21.42], [-3.3, -6.36, 21.42], [-11.46, -10.51, 21.42], [0.0, 0.0, 22.77], [-10.68, -7.7, 22.77], [-4.08, -9.17, 22.77], [-12.3, -8.43, 24.12], [-3.31, -6.36, 24.14], [-11.45, -10.51, 24.14], [-9.82, -0.0, 25.45], [-10.69, -7.7, 25.46], [-4.07, -9.17, 25.46], [-12.3, -8.44, 26.83], [-3.36, -6.37, 26.95], [-11.4, -10.5, 26.94], [-14.69, -11.23, 28.12], [-10.69, -7.66, 28.13], [-4.08, -9.21, 28.13], [-7.37, -8.45, 39.24], [-1.22, -0.01, 39.44], [-1.22, -0.02, 36.31], [-7.37, -8.45, 36.31], [-7.37, -8.45, 33.3], [-1.25, -0.02, 33.27], [-1.59, -0.05, 30.27], [-7.38, -8.43, 30.11], [-11.47, -6.57, 39.24], [-10.24, -9.38, 39.44], [-10.24, -9.39, 36.31], [-11.47, -6.58, 36.31], [-11.42, -6.6, 33.31], [-10.25, -9.41, 33.31], [-10.46, -9.54, 30.37], [-11.11, -6.57, 30.18], [-5.73, -4.7, 39.24], [-4.5, -7.51, 39.44], [-4.5, -7.51, 36.31], [-5.73, -4.7, 36.31], [-5.72, -4.69, 33.29], [-4.5, -7.48, 33.31], [-4.32, -7.34, 30.39], [-5.55, -4.48, 30.21], [-9.83, -2.82, 39.24], [-8.6, -5.63, 39.44], [-8.6, -5.64, 36.31], [-9.83, -2.83, 36.31], [-9.83, -2.83, 33.36], [-8.58, -5.63, 33.27], [-8.27, -5.57, 30.28], [-9.85, -2.81, 30.47], [-4.09, -0.95, 39.24], [-2.86, -3.76, 39.44], [-2.86, -3.77, 36.31], [-4.09, -0.95, 36.31], [-4.11, -0.97, 33.28], [-2.85, -3.79, 33.2], [-2.61, -3.93, 30.06], [-4.3, -1.15, 30.22], [-13.11, -10.32, 39.24], [-6.96, -1.89, 39.44], [-6.96, -1.89, 36.31], [-13.11, -10.32, 36.31], [-13.16, -10.29, 33.31], [-6.99, -1.87, 33.2], [-7.24, -1.72, 30.07], [-13.5, -10.32, 30.18]], "relaxed_positions_A": [[-9.83, -5.62, 6.66], [-5.71, -2.02, 6.64], [-9.04, -3.6, 6.65], [-7.38, -2.81, 7.87], [-8.21, -0.74, 7.84], [-6.53, -4.88, 7.84], [-9.83, -5.62, 9.27], [-5.76, -2.07, 9.25], [-9.0, -3.55, 9.25], [-7.38, -2.81, 10.59], [-8.22, -0.73, 10.59], [-6.54, -4.89, 10.59], [-9.84, -5.62, 11.93], [-5.76, -2.08, 11.93], [-9.0, -3.55, 11.93], [-7.38, -2.81, 13.29], [-8.22, -0.73, 13.29], [-6.54, -4.89, 13.29], [-9.84, -5.62, 14.64], [-5.76, -2.08, 14.64], [-9.0, -3.55, 14.64], [-7.38, -2.81, 16.0], [-8.22, -0.73, 16.0], [-6.54, -4.89, 16.0], [-9.84, -5.62, 17.35], [-5.76, -2.08, 17.35], [-9.0, -3.55, 17.35], [-7.38, -2.81, 18.71], [-8.22, -0.73, 18.71], [-6.54, -4.89, 18.71], [-9.84, -5.62, 20.06], [-5.76, -2.08, 20.06], [-9.0, -3.55, 20.06], [-7.38, -2.81, 21.42], [-8.22, -0.73, 21.42], [-6.54, -4.89, 21.42], [-9.84, -5.62, 22.77], [-5.76, -2.08, 22.77], [-9.0, -3.55, 22.77], [-7.38, -2.81, 24.13], [-8.21, -0.73, 24.14], [-6.54, -4.89, 24.14], [-9.86, -5.62, 25.48], [-5.76, -2.06, 25.45], [-9.01, -3.55, 25.47], [-7.43, -2.81, 26.84], [-8.19, -0.73, 26.9], [-6.61, -4.91, 26.89], [-9.92, -5.64, 28.2], [-5.63, -2.03, 27.86], [-9.01, -3.55, 28.23], [-4.92, -5.62, 6.66], [-10.63, -2.02, 6.64], [-4.12, -3.6, 6.65], [-2.46, -2.81, 7.87], [-3.29, -0.74, 7.84], [-11.45, -4.88, 7.84], [-4.92, -5.62, 9.27], [-10.67, -2.07, 9.25], [-4.08, -3.55, 9.25], [-2.46, -2.81, 10.59], [-3.3, -0.73, 10.59], [-11.45, -4.89, 10.59], [-4.92, -5.62, 11.93], [-10.68, -2.08, 11.93], [-4.08, -3.55, 11.93], [-2.46, -2.81, 13.29], [-3.3, -0.73, 13.29], [-11.46, -4.89, 13.29], [-4.92, -5.62, 14.64], [-10.68, -2.08, 14.64], [-4.08, -3.55, 14.64], [-2.46, -2.81, 16.0], [-3.3, -0.73, 16.0], [-11.46, -4.89, 16.0], [-4.92, -5.62, 17.35], [-10.68, -2.08, 17.35], [-4.08, -3.55, 17.35], [-2.46, -2.81, 18.71], [-3.3, -0.73, 18.71], [-11.46, -4.89, 18.71], [-4.92, -5.62, 20.06], [-10.68, -2.08, 20.06], [-4.08, -3.55, 20.06], [-2.46, -2.81, 21.42], [-3.3, -0.73, 21.42], [-11.46, -4.89, 21.42], [-4.92, -5.62, 22.77], [-10.68, -2.08, 22.77], [-4.08, -3.55, 22.77], [-2.46, -2.81, 24.13], [-3.29, -0.73, 24.14], [-11.46, -4.89, 24.14], [-4.94, -5.63, 25.49], [-10.66, -2.07, 25.47], [-4.07, -3.56, 25.45], [-2.41, -2.82, 26.84], [-3.22, -0.72, 26.89], [-11.48, -4.9, 26.9], [-5.04, -5.58, 28.21], [-10.66, -2.08, 28.23], [-4.2, -3.6, 27.86], [-9.83, -11.24, 6.66], [-5.71, -7.64, 6.64], [-9.04, -9.22, 6.65], [-7.38, -8.43, 7.87], [-8.21, -6.36, 7.84], [-6.53, -10.5, 7.84], [-9.83, -11.24, 9.27], [-5.76, -7.69, 9.25], [-9.0, -9.17, 9.25], [-7.38, -8.43, 10.59], [-8.22, -6.35, 10.59], [-6.54, -10.51, 10.59], [-4.92, 0.0, 11.93], [-5.76, -7.7, 11.93], [-9.0, -9.17, 11.93], [-7.38, -8.43, 13.29], [-8.22, -6.36, 13.29], [-6.54, -10.51, 13.29], [-4.92, 0.0, 14.64], [-5.76, -7.7, 14.64], [-9.0, -9.17, 14.64], [-7.38, -8.43, 16.0], [-8.22, -6.36, 16.0], [-6.54, -10.51, 16.0], [-4.92, 0.0, 17.35], [-5.76, -7.7, 17.35], [-9.0, -9.17, 17.35], [-7.38, -8.43, 18.71], [-8.22, -6.36, 18.71], [-6.54, -10.51, 18.71], [-4.92, 0.0, 20.06], [-5.76, -7.7, 20.06], [-9.0, -9.17, 20.06], [-7.38, -8.43, 21.42], [-8.22, -6.36, 21.42], [-6.54, -10.51, 21.42], [-4.92, 0.0, 22.77], [-5.76, -7.7, 22.77], [-9.0, -9.17, 22.77], [-7.38, -8.43, 24.12], [-8.23, -6.36, 24.13], [-6.52, -10.51, 24.13], [-9.82, -11.23, 25.49], [-5.75, -7.7, 25.46], [-9.01, -9.16, 25.46], [-7.38, -8.43, 26.77], [-8.29, -6.36, 26.91], [-6.47, -10.5, 26.91], [-4.8, -0.04, 28.21], [-6.05, -7.6, 28.25], [-8.7, -9.27, 28.25], [-14.75, -11.24, 6.66], [-10.63, -7.64, 6.64], [-4.12, -9.22, 6.65], [-12.29, -8.43, 7.87], [-3.29, -6.36, 7.84], [-11.45, -10.5, 7.84], [-14.75, -11.24, 9.27], [-10.67, -7.69, 9.25], [-4.08, -9.17, 9.25], [-12.3, -8.43, 10.59], [-3.3, -6.35, 10.59], [-11.45, -10.51, 10.59], [0.0, 0.0, 11.93], [-10.68, -7.7, 11.93], [-4.08, -9.17, 11.93], [-12.3, -8.43, 13.29], [-3.3, -6.36, 13.29], [-11.46, -10.51, 13.29], [0.0, 0.0, 14.64], [-10.68, -7.7, 14.64], [-4.08, -9.17, 14.64], [-12.3, -8.43, 16.0], [-3.3, -6.36, 16.0], [-11.46, -10.51, 16.0], [0.0, 0.0, 17.35], [-10.68, -7.7, 17.35], [-4.08, -9.17, 17.35], [-12.3, -8.43, 18.71], [-3.3, -6.36, 18.71], [-11.46, -10.51, 18.71], [0.0, 0.0, 20.06], [-10.68, -7.7, 20.06], [-4.08, -9.17, 20.06], [-12.3, -8.43, 21.42], [-3.3, -6.36, 21.42], [-11.46, -10.51, 21.42], [0.0, 0.0, 22.77], [-10.68, -7.7, 22.77], [-4.08, -9.17, 22.77], [-12.3, -8.43, 24.15], [-3.31, -6.36, 24.15], [-11.44, -10.51, 24.15], [-9.81, -0.0, 25.48], [-10.69, -7.69, 25.48], [-4.06, -9.17, 25.48], [-12.3, -8.43, 26.91], [-3.36, -6.36, 27.0], [-11.39, -10.51, 27.0], [-14.67, -11.23, 28.2], [-10.75, -7.6, 28.23], [-4.01, -9.26, 28.23], [-7.38, -8.43, 39.29], [-1.23, -0.0, 39.49], [-1.23, -0.01, 36.35], [-7.38, -8.44, 36.36], [-7.38, -8.44, 33.34], [-1.27, -0.0, 33.36], [-1.56, -0.09, 30.31], [-7.38, -8.43, 30.27], [-11.48, -6.56, 39.29], [-10.25, -9.37, 39.49], [-10.25, -9.37, 36.35], [-11.48, -6.56, 36.36], [-11.42, -6.57, 33.36], [-10.27, -9.39, 33.37], [-10.45, -9.51, 30.36], [-11.14, -6.5, 30.3], [-5.74, -4.69, 39.29], [-4.51, -7.5, 39.49], [-4.51, -7.5, 36.35], [-5.74, -4.69, 36.36], [-5.71, -4.67, 33.3], [-4.49, -7.49, 33.37], [-4.31, -7.36, 30.36], [-5.55, -4.56, 30.31], [-9.84, -2.81, 39.29], [-8.61, -5.62, 39.49], [-8.61, -5.63, 36.35], [-9.84, -2.82, 36.36], [-9.84, -2.82, 33.4], [-8.57, -5.63, 33.36], [-8.28, -5.54, 30.31], [-9.84, -2.81, 30.56], [-4.1, -0.94, 39.29], [-2.87, -3.75, 39.49], [-2.87, -3.75, 36.35], [-4.1, -0.94, 36.36], [-4.13, -0.96, 33.3], [-2.85, -3.77, 33.29], [-2.65, -3.84, 30.12], [-4.29, -1.07, 30.31], [-13.12, -10.31, 39.29], [-6.97, -1.87, 39.49], [-6.97, -1.88, 36.35], [-13.12, -10.31, 36.36], [-13.18, -10.3, 33.36], [-6.99, -1.86, 33.29], [-7.19, -1.79, 30.12], [-13.46, -10.37, 30.3]], "largest_force_eV_per_A": 0.044}, "notes_on_the_results": {"warnings": ["Alone, the slab of FeP₂ has states deep in its gap, as a face that isn't fully reconstructed does. Its bare levels, the dipole and the work may therefore be far from a real surface's, and so may the line-up where the crystals hardly bond."]}, "run_times": ["structure search with the learned potential PET-MAD and D3 (252 atoms): 296 s on 16 vCPUs (Intel Xeon).", "r²SCAN+rVV10 potentials and edges of a bulk crystal in our DFT code (6 atoms): 7 s on 16 vCPUs (AMD EPYC).", "HSE06 band edges of a bulk crystal in our DFT code (6 atoms): 6 s on 16 vCPUs (AMD EPYC).", "r²SCAN+rVV10 relaxation of a slab in our DFT code, 3 runs (48 to 252 atoms): 132 to 1,600 s each on 16 vCPUs (Intel Xeon).", "r²SCAN+rVV10 single point of a slab in our DFT code (252 atoms): 563 s on 60 vCPUs (AMD EPYC).", "r²SCAN+rVV10 single point of a slab in our DFT code, 2 runs (48 to 204 atoms): 38 to 795 s each on 16 vCPUs (Intel Xeon)."]}